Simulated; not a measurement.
{"material": "Cmcm AgCuS(001) on P-3m1 HfSe₂(0001)", "family": "junctions of semiconductors and insulators", "design": {"substrate": "HfSe2", "film": "AgCuS", "fit": 1}, "method": "One abrupt interface between two stoichiometric slabs in vacuum, at 0 K, with the film strained to the substrate. Indices are on the axes of each space group's standard setting. Each crystal was relaxed beforehand in r²SCAN+rVV10 in VASP. The learned potential PET-MAD ranked its faces and endings, and with D3 chose the arrangement, and but for magnetic metals and some other magnets set the film's thinning and inner displacements and each slab's far face, which DFT holds as they are. r²SCAN+rVV10 in our DFT code (PAW, 480 eV, dipole correction) relaxed up to 6 Å on each side of the interface, and the same atoms of each slab alone, for up to three pairs of endings. The values are those of the pair with the highest work of separation less the cost of its two cuts, which is the potential's less what the bare slabs gain in DFT. Band edges are those of the unstrained bulk crystals in HSE06, plus any spin–orbit shift from r²SCAN in VASP, lined up by the atoms' potentials in each slab's middle, and followed to the interface along any field there.", "check_against_measurements": {"summary": "The valence offsets were compared with published measurements on 103 pairs, whatever face was measured, and the conduction offsets on 40, many of them derived from measured gaps. They were 0.91 and 0.93 eV off (root mean square). Half of the valence offsets were within 0.38 eV, but 19 missed by over 1 eV, and the worst by 3.9 eV. Sorted afterwards, those with a face that is said to be made neutral by a partly filled plane, or with a warning of a field, did no better than predicting no change, and those with a gap of over 6 eV were about 1.2 eV off. The work and the dipole are unchecked. About a fifth of the library was added after this comparison: most of its magnets, ordered alloys and semimetals, every crystal of over 24 atoms, and those with Pr, Nd or a noble gas.", "properties": {"valence offset": {"bar": "missed, with a mean error in a change of 0.92 eV, against a bar of 0.35 and 1.76 for predicting no change", "least_change_taken_as_resolved": "0.95 eV"}, "conduction offset": {"bar": "missed, with a mean error in a change of 0.70 eV, against a bar of 0.35 and 1.42 for predicting no change", "least_change_taken_as_resolved": "0.95 eV"}}}, "warnings": ["Nothing tests how far the two crystals would react in time, or whether this interface could be grown. Other faces, endings or oxygen contents can give very different values."], "caution": "Some of these results are doubtful; see the notes after them.", "substrate": {"formula": "HfSe2", "space_group": "P-3m1", "lattice_lengths_A": [3.755, 3.755, 6.19], "face": "(0001)", "cells_in_the_ending": 1, "outer_planes_before_relaxing": "Se, Hf at 1.6 Å", "on_the_relaxed_bare_face": "each element's outermost atom lies at a depth of 0.0 Å for Se and 1.6 Å for Hf", "hse06_gap_eV": 1.0, "r2scan_rvv10_gap_without_spin_orbit_coupling_eV": 0.78, "spin_orbit_coupling_included": true, "bare_ionisation_energy_eV": 5.87, "bare_electron_affinity_eV": 4.87}, "film": {"formula": "AgCuS", "space_group": "Cmcm", "lattice_lengths_A": [3.934, 6.718, 8.112], "face": "(001)", "cells_in_the_ending": 4, "outer_planes_before_relaxing": "S, Ag₄ at 2.0 Å", "on_the_relaxed_bare_face": "each element's outermost atom lies at a depth of 0.0 Å for S, 1.1 Å for Ag and 3.4 Å for Cu", "note": "The lattice lengths are the unstrained crystal's, and the bare levels the strained film's.", "hse06_gap_eV": 1.13, "r2scan_rvv10_gap_without_spin_orbit_coupling_eV": 0.47, "spin_orbit_coupling_included": true, "bare_ionisation_energy_eV": 5.89, "bare_electron_affinity_eV": 4.76}, "fit": "4 cells of AgCuS(001) on 4 of HfSe₂(0001), with [110] along [11-20], in 48.8 Å² and 120 atoms; the film is strained by −3.2% and −4.5% in the plane and +2.8% along its normal", "values": {"valence_offset_eV": 0.04, "conduction_offset_eV": 0.17, "work_of_separation_J_per_m2": 0.52, "shortest_distance_across_A": 2.6, "interface_dipole_eV": 0.06, "alignment": "between types I and II, as the two valence edges are nearly level"}, "standard_errors": {"valence_offset_eV": 0.2, "conduction_offset_eV": 0.2, "interface_dipole_eV": 0.2}, "definitions": {"valence_offset_eV": "The film's valence edge less the substrate's.", "conduction_offset_eV": "The film's conduction edge less the substrate's.", "work_of_separation_J_per_m2": "The energy to part the interface into two relaxed slabs, with the film still strained.", "shortest_distance_across_A": "The shortest distance between an atom of the substrate and one of the film.", "interface_dipole_eV": "How far joining raises the film's levels against the substrate's, from where a common vacuum level puts them.", "standard_errors": "Rough allowances for tied endings, a field in a slab, charge in r²SCAN's bands or a semimetal's gap on the k-mesh. They aren't statistical, and leave out the method's own error."}, "search": ["the learned potential PET-MAD, with D3's dispersion, relaxed 48 placings of 3 pairs of endings, and has a work of separation of 0.54 J/m² for this one", "HfSe₂ ends, before relaxing and in one cell of its face, in Se, Hf at 1.6 Å", "AgCuS(001) is made neutral by a partly filled outer plane, and ends, before relaxing and in 4 cells of its face, in S, Ag₄ at 2.0 Å"], "other_endings": ["in the same DFT with AgCuS ending in Cu₄S₃, Ag₄ at 2.0 Å, which ranks 0.19 J/m² behind: valence offset +0.17 eV, conduction offset +0.30 eV, dipole −0.16 eV and work of separation 0.35 J/m², with a bare ionisation energy of 5.54 eV for AgCuS and Cu–Se nearest across (its joined cell's furthest atom, of Ag, moved 1.13 Å; less sure, for a field in a slab, states deep in a bare slab's gap and a rearranged bare slab)", "in the same DFT with AgCuS ending in Cu₂S₂, Ag₄ at 2.0 Å, which ranks 0.25 J/m² behind: valence offset −0.04 eV, conduction offset +0.09 eV, dipole −0.71 eV and work of separation 0.33 J/m², with a bare ionisation energy of 5.20 eV for AgCuS and Cu–Se nearest across (its joined cell's furthest atom, of Ag, moved 2.58 Å; less sure, for states deep in a bare slab's gap, a rearranged joined cell, a rearranged bare slab and a slab that may have changed form)"], "bonding": "shortest distance across 2.60 Å (Ag–Se, the film's atom first); contacts within 1.17 times their covalent radii and 0.7 Å of both atoms' shortest: Ag–Se 6.1 per nm² at 2.60–2.70 Å", "structure": {"cell_A": [[7.51, 0.0, 0.0], [-3.755, 6.503, 0.0], [0.0, 0.0, 61.44]], "symbols": "Se Hf Se Se Hf Se Se Hf Se Se Hf Se Se Hf Se Se Hf Se Se Hf Se Se Hf Se Se Hf Se Se Hf Se Se Hf Se Se Hf Se Se Hf Se Se Hf Se Se Hf Se Se Hf Se Cu S Cu S Cu S Cu Ag Ag Ag Ag Cu S Cu S Cu S Cu S Ag Ag Ag Ag Cu S Cu S Cu S Cu S Ag Ag Ag Ag Cu S Cu S Cu S Cu S Ag Ag Ag Ag Cu S Cu S Cu S Cu S Ag Ag Ag Ag Cu S Cu S Cu S Cu S Ag Ag Ag Ag S", "substrate_atoms": 48, "positions_from_the_learned_potential_A": [[1.87, 1.08, 6.85], [3.75, 6.5, 8.4], [-0.0, 2.17, 9.95], [1.88, 1.08, 13.06], [0.0, 0.0, 14.61], [-0.0, 2.17, 16.17], [1.88, 1.08, 19.25], [0.0, 0.0, 20.8], [-0.0, 2.17, 22.36], [1.92, 1.12, 25.48], [-3.72, 6.5, 26.99], [0.03, 2.21, 28.54], [-0.0, 4.33, 6.85], [5.63, 3.25, 8.4], [-1.88, 5.42, 9.95], [-0.0, 4.34, 13.06], [-1.88, 3.25, 14.61], [-1.88, 5.42, 16.17], [-0.0, 4.34, 19.25], [-1.88, 3.25, 20.8], [-1.88, 5.42, 22.36], [0.09, 4.37, 25.41], [-1.82, 3.27, 26.85], [-1.83, 5.38, 28.49], [5.63, 1.08, 6.85], [-0.0, 6.5, 8.4], [3.75, 2.17, 9.95], [5.63, 1.08, 13.06], [3.75, 0.0, 14.61], [3.75, 2.17, 16.17], [5.63, 1.08, 19.25], [3.75, 0.0, 20.8], [3.75, 2.17, 22.36], [5.69, 1.07, 25.41], [3.82, 0.02, 26.98], [3.86, 2.23, 28.5], [3.75, 4.33, 6.85], [1.87, 3.25, 8.4], [1.88, 5.42, 9.95], [3.75, 4.34, 13.06], [1.88, 3.25, 14.61], [1.88, 5.42, 16.17], [3.75, 4.34, 19.25], [1.88, 3.25, 20.8], [1.88, 5.42, 22.36], [3.78, 4.37, 25.4], [1.94, 3.3, 26.99], [1.91, 5.45, 28.61], [0.04, 4.99, 53.51], [1.23, 6.5, 54.59], [3.23, 5.8, 54.18], [-2.13, 5.71, 54.06], [5.93, 1.61, 53.5], [-0.1, 2.94, 52.68], [0.97, 1.14, 53.33], [2.29, 3.49, 53.45], [4.7, 3.95, 52.33], [1.97, 5.98, 51.78], [3.52, 1.19, 52.55], [-0.17, 5.36, 50.05], [-2.03, 3.99, 49.9], [3.64, 5.15, 49.84], [1.62, 4.09, 49.84], [5.13, 1.74, 50.15], [3.05, 1.0, 50.02], [1.32, 2.12, 51.0], [-0.36, 0.85, 49.94], [0.05, 3.17, 48.09], [3.81, 3.17, 48.09], [1.93, 6.42, 48.09], [-1.83, 6.42, 48.09], [-1.13, 4.68, 46.01], [0.75, 5.78, 46.01], [2.62, 4.68, 46.01], [-3.01, 5.78, 46.01], [4.5, 1.43, 46.01], [-1.13, 2.53, 46.01], [0.75, 1.43, 46.01], [2.62, 2.53, 46.01], [0.07, 3.17, 43.93], [3.82, 3.17, 43.93], [1.95, 6.42, 43.93], [-1.81, 6.42, 43.93], [-0.62, 4.9, 41.84], [5.01, 3.8, 41.84], [3.13, 4.9, 41.84], [1.25, 3.8, 41.84], [5.01, 1.64, 41.84], [3.13, 0.55, 41.84], [1.25, 1.64, 41.84], [6.88, 0.55, 41.84], [0.05, 3.17, 39.76], [3.81, 3.17, 39.76], [1.93, 6.42, 39.76], [-1.83, 6.42, 39.76], [-1.13, 4.68, 37.67], [0.75, 5.78, 37.67], [2.62, 4.68, 37.67], [-3.01, 5.78, 37.67], [4.5, 1.43, 37.67], [-1.13, 2.53, 37.67], [0.75, 1.43, 37.67], [2.62, 2.53, 37.67], [-0.11, 2.85, 35.36], [3.2, 3.33, 35.34], [1.44, 5.69, 35.26], [-3.28, 6.31, 35.22], [-0.84, 5.08, 33.82], [4.82, 3.8, 33.32], [2.83, 4.83, 33.12], [0.9, 3.71, 33.17], [4.84, 1.57, 33.87], [2.97, 0.62, 34.76], [1.46, 1.39, 33.22], [6.69, 0.58, 33.06], [-0.13, 2.34, 31.15], [4.31, 2.51, 31.2], [0.83, 6.17, 31.69], [-1.7, 4.86, 31.17], [2.4, 0.86, 31.23]], "relaxed_positions_A": [[1.87, 1.08, 6.85], [3.75, 6.5, 8.4], [-0.0, 2.17, 9.95], [1.88, 1.08, 13.06], [0.0, 0.0, 14.61], [0.0, 2.17, 16.17], [1.88, 1.08, 19.25], [0.0, 0.0, 20.8], [0.0, 2.17, 22.36], [1.88, 1.13, 25.49], [-3.75, 6.53, 27.03], [-0.03, 2.24, 28.56], [-0.0, 4.33, 6.85], [5.63, 3.25, 8.4], [-1.88, 5.42, 9.95], [0.0, 4.34, 13.06], [-1.88, 3.25, 14.61], [-1.88, 5.42, 16.17], [0.0, 4.34, 19.25], [-1.88, 3.25, 20.8], [-1.88, 5.42, 22.36], [0.05, 4.39, 25.43], [-1.87, 3.3, 26.88], [-1.88, 5.41, 28.53], [5.63, 1.08, 6.85], [-0.0, 6.5, 8.4], [3.75, 2.17, 9.95], [5.63, 1.08, 13.06], [3.75, 0.0, 14.61], [3.75, 2.17, 16.17], [5.63, 1.08, 19.25], [3.75, 0.0, 20.8], [3.75, 2.17, 22.36], [5.65, 1.09, 25.43], [3.77, 0.04, 27.0], [3.81, 2.25, 28.53], [3.75, 4.33, 6.85], [1.87, 3.25, 8.4], [1.88, 5.42, 9.95], [3.75, 4.34, 13.06], [1.88, 3.25, 14.61], [1.88, 5.42, 16.17], [3.75, 4.34, 19.25], [1.88, 3.25, 20.8], [1.88, 5.42, 22.36], [3.73, 4.4, 25.42], [1.9, 3.31, 27.02], [1.87, 5.48, 28.65], [0.14, 5.01, 53.49], [1.32, 6.51, 54.57], [3.33, 5.82, 54.15], [-2.03, 5.72, 54.03], [6.02, 1.62, 53.47], [-0.01, 2.95, 52.65], [1.07, 1.15, 53.31], [2.38, 3.51, 53.42], [4.8, 3.97, 52.31], [2.06, 6.0, 51.75], [3.62, 1.21, 52.52], [-0.07, 5.37, 50.02], [-1.94, 4.0, 49.88], [3.74, 5.17, 49.81], [1.72, 4.11, 49.81], [5.23, 1.76, 50.13], [3.15, 1.02, 50.0], [1.42, 2.14, 50.97], [-0.27, 0.86, 49.91], [0.15, 3.18, 48.06], [3.9, 3.18, 48.06], [2.02, 6.44, 48.06], [-1.73, 6.44, 48.06], [-1.04, 4.7, 45.98], [0.84, 5.79, 45.98], [2.72, 4.7, 45.98], [-2.91, 5.79, 45.98], [4.59, 1.45, 45.98], [-1.04, 2.54, 45.98], [0.84, 1.45, 45.98], [2.72, 2.54, 45.98], [0.16, 3.18, 43.9], [3.92, 3.18, 43.9], [2.04, 6.43, 43.9], [-1.71, 6.43, 43.9], [-0.53, 4.91, 41.81], [5.1, 3.82, 41.81], [3.23, 4.91, 41.81], [1.35, 3.82, 41.81], [5.1, 1.66, 41.81], [3.22, 0.56, 41.81], [1.35, 1.66, 41.81], [6.98, 0.56, 41.81], [0.15, 3.18, 39.73], [3.9, 3.18, 39.73], [2.02, 6.44, 39.73], [-1.73, 6.44, 39.73], [-1.04, 4.7, 37.64], [0.84, 5.79, 37.64], [2.72, 4.7, 37.64], [-2.91, 5.79, 37.64], [4.59, 1.45, 37.64], [-1.04, 2.54, 37.64], [0.84, 1.45, 37.64], [2.72, 2.54, 37.64], [0.12, 2.83, 35.34], [3.27, 3.31, 35.31], [1.5, 5.57, 35.22], [-3.34, 6.43, 35.13], [-0.82, 4.97, 33.84], [4.85, 3.73, 33.29], [2.91, 4.83, 33.01], [0.92, 3.71, 33.03], [4.63, 1.48, 33.8], [2.96, 0.42, 34.88], [1.84, 1.67, 33.43], [6.55, 0.56, 33.04], [-0.1, 2.14, 31.16], [4.26, 2.49, 31.16], [0.83, 6.12, 31.52], [-1.8, 4.9, 31.18], [2.35, 0.85, 31.33]], "largest_force_eV_per_A": 0.023}, "notes_on_the_results": {"warnings": ["The slab of AgCuS carries a field, by which its levels are put 0.15 eV lower at the interface than in its middle. The values are less sure for that.", "In the slab of AgCuS, the elements' potentials have shifted from the bulk's by amounts that differ by 0.66 eV, and their mean places its edges.", "Alone, the slab of AgCuS has states deep in its gap, as a face that isn't fully reconstructed does. Its bare levels, the dipole and the work may therefore be far from a real surface's, and so may the line-up where the crystals hardly bond.", "In r²SCAN's narrower gaps the two crystals' bands overlap, so charge that passes between them may make the offsets too small.", "The joined cell has rearranged, moving an atom of S in AgCuS by 2.7 Å, and another search could end elsewhere.", "Alone, the slab of AgCuS has rearranged, moving an atom of Ag by 1.2 Å. Its bare levels are that slab's, and the work is measured against it.", "In the joined cell, through much of the slab of AgCuS, some distances between neighbours have changed by about 0.8 Å beyond any strain, so it may no longer have the structure that is named."]}, "run_times": ["structure search with the learned potential PET-MAD and D3 (120 atoms): 291 s on 16 vCPUs (AMD EPYC).", "r²SCAN+rVV10 potentials and edges of a bulk crystal in our DFT code, 2 runs (3 to 6 atoms): 3 to 9 s each on 16 vCPUs (AMD EPYC).", "HSE06 band edges of a bulk crystal in our DFT code, 2 runs (3 to 6 atoms): 6 to 13 s each on 16 vCPUs (AMD EPYC).", "r²SCAN+rVV10 relaxation of a slab in our DFT code, 7 runs (48 to 120 atoms): 89 to 2,434 s each on 16 vCPUs (Intel Xeon).", "r²SCAN+rVV10 single point of a slab in our DFT code, 7 runs (48 to 120 atoms): 63 to 472 s each on 16 vCPUs (Intel Xeon)."]}